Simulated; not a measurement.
{"formula": "Hf3Ru5B2", "space_group": "P4/mbm", "property": "plasma frequency and Fermi velocity", "method": {"name": "r²SCAN", "program": "The DFT code and BoltzTraP2 26.3.1", "known_error": "In our tests on 28 metals, its plasma frequencies missed the measured ones by 13% in the median and were mostly too high, most of all in the magnets Fe and FeSn, at 1.7 and 2.6 times the measured."}, "notes": ["BoltzTraP2 interpolated the bands from 525 irreducible k-points. The sums over the Fermi surface are at 300 K, without spin–orbit coupling. The plasma frequency is Drude's, unscreened. All electrons are taken to have one mean free path λ, which isn't calculated. Correlations that make electrons heavier are left out."], "values": {"plasma_frequency_eV": 3.33, "rms_fermi_velocity_1e5_m_per_s": 3.1, "resistivity_times_mean_free_path_1e-16_ohm_m2": 15.3, "lowest_plasma_frequency_eV": 3.05, "highest_plasma_frequency_eV": 3.81, "resistivity_times_mean_free_path_along_best_axis_1e-16_ohm_m2": 11.6, "resistivity_times_mean_free_path_along_worst_axis_1e-16_ohm_m2": 18.2}, "structure": {"cell": {"a": 9.45, "c": 3.111}, "sites": [["Hf", "2a", 0, 0, 0], ["Hf", "4g", 0.1754, 0.6754, 0], ["Ru", "2c", 0, 0.5, 0.5], ["Ru", "8j", 0.0724, 0.2205, 0.5], ["B", "4g", 0.3783, 0.8783, 0]], "relaxed_in": "r²SCAN", "starting_structure": "a guess, made by putting other elements into another crystal's structure, and relaxing or resizing it with learned potentials"}, "ground_state": {"method": "r²SCAN", "program": "dft", "energy_above_hull_meV_per_atom": 0, "magnetic_order": "none"}, "notes_on_the_results": {"notes": ["The plasma frequency is 3.05 eV in the ab plane and 3.81 along c, with a root mean square of 3.33. On their own k-mesh, these sums have 0.61 states per eV and atom at the Fermi level.", "The resistivity times λ is 18.2 × 10⁻¹⁶ Ω m² in the ab plane and 11.6 along c, with a harmonic mean of 15.3."]}, "run_times": {"this_property": ["r²SCAN single point with band energies, 7 runs (20 atoms, 162 k-points): from 23 s (bands at 42 k-points) to 2.3 min (bands at 525 k-points) on 16 vCPUs (Intel Xeon), summing to 7.8 min.", "BoltzTraP2, band interpolation and Boltzmann transport, 4 runs (20 atoms): from 3 s (10 bands, 90 irreducible k-points) to 5 s (12 bands, 525 irreducible k-points) on 4 vCPUs (Intel Xeon), summing to 15 s.", "Together these used 2.1 vCPU-hours."]}}